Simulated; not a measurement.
{"formula": "Ca3Pt2Ga3", "space_group": "Cmcm", "property": "plasma frequency and Fermi velocity", "method": {"name": "r²SCAN", "program": "The DFT code and BoltzTraP2 26.3.1", "known_error": "In our tests on 28 metals, its plasma frequencies missed the measured ones by 13% in the median and were mostly too high, most of all in the magnets Fe and FeSn, at 1.7 and 2.6 times the measured."}, "notes": ["BoltzTraP2 interpolated the bands from 836 irreducible k-points. The sums over the Fermi surface are at 300 K, without spin–orbit coupling. The plasma frequency is Drude's, unscreened. All electrons are taken to have one mean free path λ, which isn't calculated. Correlations that make electrons heavier are left out."], "structure": {"cell": {"a": 4.414, "b": 10.515, "c": 14.952}, "sites": [["Ca", "4c", 0, 0.1319, 0.25], ["Ca", "8f", 0, 0.4227, 0.1075], ["Pt", "8f", 0, 0.2885, 0.603], ["Ga", "4c", 0, 0.8299, 0.25], ["Ga", "8f", 0, 0.1361, 0.0376]], "relaxed_in": "r²SCAN", "starting_structure": "a guess, made by putting other elements into a known structure and scaling its cell"}, "values": {"plasma_frequency_eV": 3.14, "rms_fermi_velocity_1e5_m_per_s": 3.95, "resistivity_times_mean_free_path_1e-16_ohm_m2": 21.2, "lowest_plasma_frequency_eV": 1.56, "highest_plasma_frequency_eV": 3.89, "resistivity_times_mean_free_path_along_best_axis_1e-16_ohm_m2": 14.6, "resistivity_times_mean_free_path_along_worst_axis_1e-16_ohm_m2": 70.8}, "ground_state": {"method": "r²SCAN", "program": "dft", "energy_above_hull_meV_per_atom": 25, "magnetic_order": "none"}, "notes_on_the_results": {"notes": ["The plasma frequency is 3.89 eV along a, 3.47 along c and 1.56 along b, with a root mean square of 3.14. On their own k-mesh, these sums have 0.52 states per eV and atom at the Fermi level.", "The resistivity times λ is 14.6 × 10⁻¹⁶ Ω m² along a, 17.0 along c and 70.8 along b, with a harmonic mean of 21.2."]}, "run_times": {"this_property": ["r²SCAN single point with band energies, 7 runs (16 atoms, 180 k-points): from 38 s (bands at 60 k-points) to 90 s (bands at 320 k-points) on 16 vCPUs (Intel Xeon), summing to 8.0 min.", "BoltzTraP2, band interpolation and Boltzmann transport, 4 runs (16 atoms, 11 bands): from 3 s (60 irreducible k-points) to 5 s (836 irreducible k-points) on 4 vCPUs (Intel Xeon), summing to 14 s.", "Together these used 2.1 vCPU-hours."]}}